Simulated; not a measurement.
{"formula": "CsAtO3", "space_group": "R3m", "property": "Bader charges", "method": {"name": "r²SCAN, with Bader's analysis of the density", "program": "our DFT code", "known_error": "In our tests on over 100 crystals, our DFT code's and VASP's mean charges of an element differed by 0.01 e in the median, and by about 0.3 e at most, in perchlorates, where our DFT code's match a calculation with all the electrons."}, "notes": ["A Bader charge is not an oxidation state: in a salt it's usually smaller, and in an alloy it also counts how the atoms share the space.", "Our own script averages the atoms' charges, and gives any maximum of the density on a bond between two like atoms of a non-metal or metalloid to those atoms.", "The values leave out spin–orbit coupling.", "The remaining notes are on the crystal's structure and ground state.", "Nearly all the compounds of At from which the hull is built are copies of like elements' compounds, so a missing competing phase is likelier than usual.", "Spin–orbit coupling, left out unless a result names it, is strong in At. In our r²SCAN tests it raised four astatides' formation energies by 0.2 eV per At atom, lowered KAtF₄'s by as much, and narrowed the astatides' gaps by up to 0.9 eV.", "The gap in r²SCAN is typically 20 to 30% too narrow, by our tests.", "With spin–orbit coupling a gap in r²SCAN is usually too narrow, so it needn't be nearer the real one than the gap without."], "structure": {"cell": {"a": 6.51, "c": 7.967}, "sites": [["Cs", "3a", 0, 0, 0], ["At", "3a", 0, 0, 0.4853], ["O", "9b", 0.1488, 0.8512, 0.3625]], "relaxed_in": "r²SCAN", "starting_structure": "a guess, made by putting other elements into another crystal's structure, with its cell estimated from like compounds, by learned potentials and a fit to DFT's volumes"}, "values": {"mean_charges_e": {"Cs": 0.86, "At": 2.66, "O": -1.17}, "mean_basin_volumes_Å3": {"Cs": 31.7, "At": 17.0, "O": 16.2}}, "ground_state": {"method": "r²SCAN", "program": "our DFT code", "energy_above_hull_meV_per_atom": 0, "magnetic_order": "none"}, "run_times": {"this_property": ["Our DFT code, r²SCAN single point with Bader charges (5 atoms, 500 k-points): 7 s on 4 vCPUs (AMD EPYC)."]}}